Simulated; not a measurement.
{"formula": "BeS", "space_group": "P6_3mc", "property": "lattice thermal conductivity", "of": {"temperature_K": 600}, "method": {"name": "the phonons' Boltzmann equation with three-phonon, four-phonon and isotope scattering, and wave-like tunnelling between branches, on forces from r²SCAN", "program": "The DFT code, phono3py 4.13 and FourPhonon 1.3, with our own scripts for the force constants", "known_error": "In our test of r²SCAN near 300 K on 44 crystals that are bonded in three dimensions, it lay typically 13% above single crystals' measured values and 50% above polycrystals', and one in ten was off by a factor of 2."}, "notes": ["The conductivity is a mean over directions, for the perfect lattice as it is at 0 K, whether or not that survives to this temperature.", "The force constants were fitted to the forces in 36 randomly displaced supercells, with Born charges found by perturbation theory with r²SCAN.", "The strongest bonds set the cubic forces' share, which says little of a loosely held atom.", "The carriers' medians are weighted by the heat that each mode carries, and that of the free path needn't be the product of the other two. These medians follow whichever modes still carry the heat, so more scattering can raise them.", "Branches are counted from the lowest at each wavevector.", "The phonons' mesh has 147 wavevectors, and a listed mode's share of the heat is that of all its equivalent wavevectors together. The modes nearest Γ also stand for the longer waves that the mesh misses, so their shares, and those of the lowest frequencies, depend on the mesh.", "Tunnelling between branches is in the conductivity, and is left out of the shares of the heat and of the medians.", "The grains' walls are taken to scatter every phonon.", "An element's sites are numbered in the order in which the structure lists them.", "Wavevectors q are in the reciprocal axes of the conventional cell.", "The remaining notes are on the crystal's structure and ground state.", "The gap in r²SCAN is typically 20 to 30% too narrow, by our tests."], "caution": "Some of these results are doubtful; see the notes after them.", "values": {"conductivity_W_per_m_K": 45, "conductivity_by_axis_W_per_m_K": null, "isotopically_pure_conductivity_W_per_m_K": 46, "conductivity_in_100_nm_grains_W_per_m_K": 26, "frequency_below_which_heat_is_carried_in_100_nm_grains_cm-1": {"50%": 194, "90%": 277}, "percent_of_heat_by_the_lowest_three_branches_in_100_nm_grains": 12, "lattice_thermal_diffusivity_mm2_per_s": 17, "isochoric_heat_capacity_MJ_per_m3_K": 2.63, "heat_carriers": {"median_free_path_nm": 66, "median_speed_km_per_s": 4.6, "median_lifetime_ps": 15, "percent_of_heat_capacity_that_carries_half_the_heat": 2.6}, "frequency_below_which_heat_is_carried_cm-1": {"50%": 146, "90%": 259}, "percent_of_heat_by_frequency_cm-1": {"0 to 50": 14, "50 to 100": 16, "100 to 150": 24, "150 to 200": 15, "200 to 250": 19, "250 to 300": 9, "over 300": 4}, "percent_of_heat_by_branch": {"1": 7, "2": 6, "3": 3, "4": 4, "5": 3, "6": 7, "7 to 120": 69}, "modes_that_carry_the_most_heat": [{"branch": 6, "at": "q = (0, 0, 1/3)", "equivalent_wavevectors": 2, "frequency_cm-1": 38, "speed_km_per_s": 9.5, "lifetime_ps": 240, "percent_of_heat": 5.1}, {"branch": 15, "at": "q = (1/7, 0, 1/3)", "equivalent_wavevectors": 12, "frequency_cm-1": 142, "speed_km_per_s": 7.2, "lifetime_ps": 17, "percent_of_heat": 4.6}, {"branch": 17, "at": "q = (1/7, 0, 0)", "equivalent_wavevectors": 6, "frequency_cm-1": 142, "speed_km_per_s": 8.1, "lifetime_ps": 19, "percent_of_heat": 3.4}, {"branch": 1, "at": "q = (1/7, 0, 1/3)", "equivalent_wavevectors": 12, "frequency_cm-1": 79, "speed_km_per_s": 4.7, "lifetime_ps": 26, "percent_of_heat": 3.2}, {"branch": 2, "at": "q = (1/7, 0, 1/3)", "equivalent_wavevectors": 12, "frequency_cm-1": 83, "speed_km_per_s": 4.5, "lifetime_ps": 26, "percent_of_heat": 2.7}, {"branch": 1, "at": "q = (1/7, 0, 0)", "equivalent_wavevectors": 6, "frequency_cm-1": 78, "speed_km_per_s": 4.6, "lifetime_ps": 28, "percent_of_heat": 1.6}, {"branch": 4, "at": "q = (0, 0, 1/3)", "equivalent_wavevectors": 2, "frequency_cm-1": 20, "speed_km_per_s": 5.0, "lifetime_ps": 240, "percent_of_heat": 1.6}, {"branch": 5, "at": "q = (0, 0, 1/3)", "equivalent_wavevectors": 2, "frequency_cm-1": 20, "speed_km_per_s": 5.0, "lifetime_ps": 240, "percent_of_heat": 1.6}], "heat_capacity_weighted_anharmonic_linewidth_percent_of_frequency": 0.91, "cubic_forces_at_classical_thermal_displacements_percent_of_harmonic": 21, "four_phonon_percent_of_heat_carrying_phonons_scattering": 10, "tunnelling_percent_of_conductivity": 5}, "structure": {"cell": {"a": 3.442, "c": 56.259}, "sites": [["Be", "2a", 0, 0, 0], ["Be", "2a", 0, 0, 0.1499], ["Be", "2a", 0, 0, 0.2999], ["Be", "2b", "1/3", "2/3", 0.05], ["Be", "2b", "1/3", "2/3", 0.1999], ["Be", "2b", "1/3", "2/3", 0.3498], ["Be", "2b", "1/3", "2/3", 0.45], ["Be", "2b", "1/3", "2/3", 0.6], ["Be", "2b", "1/3", "2/3", 0.7499], ["Be", "2b", "1/3", "2/3", 0.8999], ["S", "2a", 0, 0, 0.0375], ["S", "2a", 0, 0, 0.1874], ["S", "2a", 0, 0, 0.3373], ["S", "2b", "1/3", "2/3", 0.0875], ["S", "2b", "1/3", "2/3", 0.2374], ["S", "2b", "1/3", "2/3", 0.3873], ["S", "2b", "1/3", "2/3", 0.4875], ["S", "2b", "1/3", "2/3", 0.6374], ["S", "2b", "1/3", "2/3", 0.7874], ["S", "2b", "1/3", "2/3", 0.9375]], "relaxed_in": "r²SCAN", "starting_structure": "a guess, made by putting other elements into another crystal's structure, and relaxing or resizing it with learned potentials"}, "ground_state": {"method": "r²SCAN", "program": "dft", "energy_above_hull_meV_per_atom": 0, "magnetic_order": "none"}, "notes_on_the_results": {"notes": ["The values by direction aren't settled, since the mesh of phonons is too coarse for them.", "The conductivity would be 14% higher without four-phonon scattering, and 4% lower in the relaxation-time approximation.", "Tunnelling isn't calculated again for the mean values without four-phonon scattering, with one isotope of each element and in grains, but is held at 2.1 W/(m K).", "By the fitted force constants, the lowest optical mode at Γ is 30 cm⁻¹, moving the atoms mostly perpendicular to c, with 78% of its kinetic energy on S (15% on S8 and 14% on S2) and 22% on Be; and the lowest mode of the waves that double the cell, at A, is 15 cm⁻¹, moving the atoms mostly perpendicular to c, with 78% of its kinetic energy on S and 22% on Be. Under 40 cm⁻¹ the fit can be off by tens of cm⁻¹, and can hide a weak instability.", "In its harmonic spectrum, by frozen waves, a mode at Γ or on the zone's boundary is too soft, beside the calculation's noise, to be sure of its frequency or that it's real."]}, "run_times": {"this_property": ["Drawing of randomly displaced supercells: 5 s on 4 vCPUs (AMD EPYC).", "r²SCAN single point, 40 runs: from 18 s (120 atoms, 10 k-points) to 78 s (200 atoms, 12 k-points) on 16 vCPUs (AMD EPYC), summing to 28 min.", "r²SCAN DFPT permittivity and Born charges with their ground state (40 atoms, 49 k-points, further k-points of its own for the field's response): 74 s on 16 vCPUs (AMD EPYC).", "phono3py and FourPhonon, phonon Boltzmann transport with three-phonon scattering and randomly sampled four-phonon processes, after a fit of force constants to given forces (40 atoms, 147 three-phonon q-points): 23 min on 16 vCPUs (AMD EPYC).", "Together these used 14 vCPU-hours."]}}